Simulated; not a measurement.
{"property": "nucleation of a metal on a surface: a small cluster, flat against heaped", "metal": "Co", "atoms": 6, "substrate": "α-cristobalite SiO₂(101) with 4.9 Si–H per nm²", "series": ["Co clusters on α-cristobalite SiO₂(101) with 4.9 Si–H per nm², by the number of atoms", "Clusters of 6 atoms on α-cristobalite SiO₂(101) with 4.9 Si–H per nm², by the metal", "Clusters of 6 Co atoms, by the substrate"], "slab": "The slab was cut from the bulk crystal, with two sheets of tetrahedra. Its lowest layers are held at the bulk's places, and their cut bonds are capped with H. Its top was annealed with the learned potential PET-MAD-S 1.6, and r²SCAN+rVV10 then chose among several forms. Its cell has 104 atoms.", "method": "Plane-wave PAW DFT, with a dipole correction, a 2×2 k-mesh and 0.03 eV of Gaussian smearing, from which the energies are extrapolated to none. r²SCAN+rVV10 (cutoff 570 eV) chose the structures. PBEsol (510 eV) and rev-vdW-DF2 (510 eV) relaxed those again wherever they give a value, with no wider search. All are on r²SCAN+rVV10's lattice. HSE06+D3(BJ) (510 eV) gives single points on r²SCAN+rVV10's structures. In the DFT code each final energy had a search for lower electronic states with collinear spins, which doesn't try every magnetic order. There is no spin–orbit, zero-point or thermal term, and no vibrations were calculated. The free atom is in each method's lowest state, which needn't be the real atom's.", "search": "The learned potentials PET-MAD-S v1.6.0 and PET-OMat-S v1.0.0 (with D3) and a third one relaxed 506 random, grown and altered starts, and any that split or came within 4.3 Å of its periodic image was dropped. r²SCAN+rVV10 at 450 eV on a 1×1 k-mesh shifted off Γ began to relax 21 of their low structures, and went on with 8, of which 2 had the full settings. A potential also chose some of the relaxations' steps, but every structure here ends on DFT's own forces (at most 0.06 eV/Å, or 0.08 in the other relaxed methods).", "definitions": "A cluster is heaped if an atom sits on top of others, or stands over 1.2 Å above one and clearly further from the slab, so an upright one counts. Any other is called flat, and can be tilted, puckered or even three-dimensional. Either may be a saddle. One under which a bond of the slab has parted counts apart, as reacted. Reactions, alloying and defects weren't searched for. But for their difference, the energies are of the lower of flat and heaped, and a positive binding is a gain.", "known_errors": "This method missed our own marks against measurements. In r²SCAN+rVV10, dimers' binding on metals had a median error of 47% (0.09 eV; always guessing the measured median gives 34%), too strong in 6 of 14, with the right sign in 10 of 11 changes over 0.1 eV. Lone atoms' binding, nearly all on metals, had a median error of 26% (0.53 eV; always guessing the measured median gives 15%), too strong in 21 of 26, with the right sign in 48 of 62 changes over 0.1 eV. Whether the flat cluster of six is the lower gave the observed wetting in 50 of 59 pairs, and wrongly said 'wets' in 9 and 'does not wet' in 0, while guessing that metals alone are wetted gets 50. No nitride, silica or passivated face was among these. A search of twice the effort from another seed, on 25 random pairs of this sort, ended over 0.1 eV lower for 8 of 129 structures and as much higher for 1 (by at most 1.2 eV, or 11% of that one's binding against free atoms). It found 6 forms that the first hadn't, and missed 3. With a denser mesh (and a metal one layer thicker) or a wider sheet, the binding per atom of 12 clusters of four against free atoms moved by at most 0.09 eV (2%). Heaped less flat moved by at most 0.11 eV (10% of its mean size), but for one case whose new search missed the lowest heap, by 2.0 eV.", "doubts": ["Some of these results are doubtful; see the notes after them."], "energies_eV": {"binding per atom, against lone adatoms": {"r²SCAN+rVV10": 2.22, "HSE06+D3(BJ)": 1.7}, "binding of the last atom, against a lone adatom": {"r²SCAN+rVV10": 3.94}, "energy per atom over the bulk metal": {"r²SCAN+rVV10": 2.24}, "binding per atom, against free atoms": {"r²SCAN+rVV10": 2.65, "HSE06+D3(BJ)": 1.77}, "binding against two clusters, of 4 and 2 atoms": {"r²SCAN+rVV10": 3.21, "HSE06+D3(BJ)": 2.43}, "binding against two clusters, of 3 and 3 atoms": {"r²SCAN+rVV10": 3.66}}, "agreement_on_the_sign": {"binding per atom, against lone adatoms": "all 2 methods agree"}, "changes_of_form": ["In PBEsol the heaped cluster reacted with the surface.", "In rev-vdW-DF2 the heaped cluster reacted with the surface."], "forms_not_found": {"flat": "Of the flat structures that r²SCAN+rVV10 followed, 2 became heaped and 4 reacted with the surface."}, "reacted_over_the_lowest_intact_in_r²SCAN+rVV10_eV": -1.09, "structures_in_r²SCAN+rVV10": {"surface_cell_ang": [[12.86, 0.0], [-2.05, 12.69]], "heaped": {"shape": "three-dimensional", "raised_atoms": 3, "distances_between_neighbours_ang": [2.26, 2.26, 2.28, 2.29, 2.29, 2.3, 2.32, 2.33, 2.33, 2.35, 2.39, 2.41, 3.18, 3.3], "each_atom's_nearest_in_the_slab_ang": ["H 1.59, Si 2.21", "H 3.79", "H 3.54", "O 2.21", "H 3.79", "O 2.24, O 2.32"], "heights_over_the_clean_slab's_highest_atom_but_H_ang": [1.93, 3.36, 3.22, 1.88, 3.92, 1.28], "largest_move_of_a_slab_atom_but_H_ang": 0.24, "bader_charge_e": 0.29, "atoms'_Hirshfeld_moments_muB": [1.8, 2.6, 2.6, 2.2, 2.5, 2.1], "moment_of_the_cell_muB": 14.0, "highest_filled_and_lowest_empty_level_on_the_mesh_from_the_vacuum_eV": [-4.29, -3.53], "binding_within_the_cluster_lifted_off_and_frozen_eV": 14.44, "binding_of_that_frozen_cluster_to_the_slab_eV": 1.48, "distance_to_its_periodic_image_ang": 10.4, "atoms_from_its_middle_ang": ["Co 1.10 1.12 -0.67", "Co -0.70 1.19 0.76", "Co -1.10 -1.07 0.63", "Co 0.72 -1.25 -0.72", "Co 0.95 -0.24 1.32", "Co -0.97 0.25 -1.32"], "nearest_slab_atoms_ang": ["H 2.17 1.76 -1.66", "Si 1.13 1.07 -2.87", "O 0.92 -2.47 -2.54", "O -2.78 0.64 -2.56", "O -0.41 0.70 -3.52", "Si -1.84 1.41 -3.68", "H -0.59 -4.01 -1.27", "Si -0.41 -3.44 -2.61", "O 2.05 -0.21 -3.38", "Si 1.89 -1.77 -3.69"]}, "reacted": {"shape": "three-dimensional", "distances_between_neighbours_ang": [2.26, 2.31, 2.31, 2.32, 2.33, 2.36, 2.38, 2.38, 2.41, 2.42, 2.43, 2.44], "each_atom's_nearest_in_the_slab_ang": ["H 1.67, O 2.06", "H 1.76", "H 3.04, H 3.28", "H 1.88, H 2.00, O 2.14", "H 1.73, Si 2.22", "H 1.53, Si 2.17"], "heights_over_the_clean_slab's_highest_atom_but_H_ang": [1.0, 3.29, 3.66, 1.43, 2.04, 1.7], "slab_bonds_parted": {"H–Si": 2}, "largest_move_of_a_slab_atom_but_H_ang": 0.19, "bader_charge_e": 0.82, "atoms'_Hirshfeld_moments_muB": [1.7, 1.8, 2.2, 1.9, 1.5, 1.1], "moment_of_the_cell_muB": 10.0, "highest_filled_and_lowest_empty_level_on_the_mesh_from_the_vacuum_eV": [-3.97, -3.19], "distance_to_its_periodic_image_ang": 9.1, "atoms_from_its_middle_ang": ["Co 0.46 -1.74 -1.19", "Co -0.05 -1.37 1.10", "Co -0.23 1.02 1.48", "Co -0.22 1.96 -0.75", "Co 1.19 0.20 -0.15", "Co -1.15 -0.08 -0.49"], "nearest_slab_atoms_ang": ["H -1.88 1.13 -1.08", "H 1.43 -1.49 0.16", "H 1.69 -3.28 -1.35", "H -1.53 3.46 -0.92", "O -0.73 -2.09 -2.83", "O 0.79 2.00 -2.64", "Si -1.63 -0.66 -2.53", "Si 2.04 1.00 -2.04", "Si -1.57 4.13 -2.28", "Si 1.89 -3.85 -2.74", "Si -0.40 1.82 -3.75", "O -1.46 3.00 -3.44", "Si -1.00 -3.64 -3.26", "O 2.29 -0.08 -3.30", "O -1.08 0.36 -3.71", "O 0.45 -4.34 -3.29", "O 2.55 -2.70 -3.64", "O -3.15 -1.07 -3.03"]}}, "states_in_HSE06+D3(BJ)": {"heaped": {"moment_of_the_cell_muB": 14.0, "highest_filled_and_lowest_empty_level_on_the_mesh_from_the_vacuum_eV": [-4.32, -2.47]}, "clean slab": {"band_edges_from_the_vacuum_on_a_2x2_mesh_through_Gamma_eV": [-8.93, -0.38]}}, "lone_adatom": {"binding_against_the_free_atom_eV": {"r²SCAN+rVV10": 0.44, "PBEsol": 0.42, "rev-vdW-DF2": 0.2, "HSE06+D3(BJ)": 0.06}, "in_r²SCAN+rVV10": {"each_atom's_nearest_in_the_slab_ang": ["O 2.29, O 2.49"], "heights_over_the_clean_slab's_highest_atom_but_H_ang": [1.13], "largest_move_of_a_slab_atom_but_H_ang": 0.17, "bader_charge_e": 0.11, "atoms'_Hirshfeld_moments_muB": [2.7], "moment_of_the_cell_muB": 3.0, "highest_filled_and_lowest_empty_level_on_the_mesh_from_the_vacuum_eV": [-3.62, -2.09]}}, "free_atom's_unpaired_electrons": {"r²SCAN+rVV10": 3.0, "PBEsol": 3.0, "rev-vdW-DF2": 3.0, "HSE06+D3(BJ)": 3.0}, "bulk_metal_cohesive_energy_eV": {"r²SCAN+rVV10": 4.89, "PBEsol": 5.82, "rev-vdW-DF2": 5.17}, "fcc_Co_over_the_hcp_that_is_the_reference_eV": {"r²SCAN+rVV10": -0.04, "PBEsol": 0.02, "rev-vdW-DF2": 0.02}, "clean_slab_in_r²SCAN+rVV10": {"band_edges_from_the_vacuum_on_a_2x2_mesh_through_Gamma_eV": [-8.14, -0.75]}, "other_runs": "Those of the lone adatom, the clean slab and the other references are in this pair's record of two atoms, and each smaller cluster's in its own.", "notes_on_the_results": {"doubts": ["Under the heaped cluster of 5, a slab atom over 4.5 Å away moved by 0.5 Å, so its energy may include a change of the surface itself.", "With 1, 2, 3, 4, 5 and 6 Co a reacted structure lies lower in r²SCAN+rVV10, so the intact ones that the energies use are only metastable.", "The program questioned the state or energy of the lone adatom in HSE06+D3(BJ) (dispersion_reference_change) and the heaped cluster in HSE06+D3(BJ) (dispersion_reference_change, lost_charge_order)."]}, "run_times": ["relaxations with a learned potential, and not DFT, 4 runs (110 atoms): 2 to 36 s each on one shared H100.", "search for a cluster's structures on the learned potential PET-MAD-S v1.6.0 (110 atoms): 1,299 s on 8 vCPUs (AMD EPYC).", "search for a cluster's structures on the learned potential PET-OMat-S v1.0.0 (110 atoms): 819 s on 8 vCPUs (AMD EPYC).", "r²SCAN+rVV10 points of a first look at a cluster (first steps chosen on PET-OMat-S v1.0.0, corrected to them), in the DFT code, 12 runs (110 atoms): 172 to 761 s each on 8 vCPUs (AMD EPYC, Intel Xeon).", "r²SCAN+rVV10 points of a first look at a cluster, in the DFT code, 5 runs (110 atoms): 147 to 910 s each on 8 vCPUs (AMD EPYC, Intel Xeon).", "r²SCAN+rVV10 points of a first look at a cluster (first steps chosen on PET-MAD-S v1.6.0, corrected to them), in the DFT code, 4 runs (110 atoms): 264 to 373 s each on 8 vCPUs (AMD EPYC, AMD EPYC 9755, Intel Xeon).", "r²SCAN+rVV10 points that relax a cluster (first steps chosen on PET-OMat-S v1.0.0, corrected to them), in the DFT code, 3 runs (110 atoms): 1,176 to 2,656 s each on 8 vCPUs (AMD EPYC, Intel Xeon).", "r²SCAN+rVV10 points that relax a cluster, in the DFT code, 4 runs (110 atoms): 376 to 1,801 s each on 8 vCPUs (AMD EPYC, Intel Xeon).", "r²SCAN+rVV10 points that relax a cluster (first steps chosen on PET-MAD-S v1.6.0, corrected to them), in the DFT code (110 atoms): 1,649 s on 8 vCPUs (Intel Xeon).", "r²SCAN+rVV10 points that relax a cluster, with the search for lower states, in the DFT code, 2 runs (110 atoms): 1,137 to 1,170 s each on 16 vCPUs (AMD EPYC).", "PBEsol points that relax a cluster, with the search for lower states, in the DFT code (110 atoms): 1,468 s on 16 vCPUs (Intel Xeon).", "rev-vdW-DF2 points that relax a cluster, with the search for lower states, in the DFT code (110 atoms): 1,141 s on 16 vCPUs (Intel Xeon).", "HSE06+D3(BJ) single point of a cluster on its slab, with the search for lower states, in the DFT code (110 atoms): 285 s on one H100.", "r²SCAN+rVV10 single points of a cluster lifted off its slab, with the search for lower states, in the DFT code (6 atoms): 709 s on 8 vCPUs (Intel Xeon)."]}